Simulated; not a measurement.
{"subject": "a clean grain boundary", "material": "TiB2 (AlB2 type)", "boundary": "(11-24)[1-100] symmetric tilt boundary", "method": "Plane-wave PAW DFT in our DFT code, at 0 K, without vibrations or spin–orbit coupling. The cell is a periodic bicrystal of 198 atoms, with two equivalent boundaries about 12 Å apart. r²SCAN relaxed its atoms (to 0.01 eV/Å, from a shaken start in place of the program's test for saddles) and its third vector, with the other two held at r²SCAN's bulk lattice. The boundary's energy is the bicrystal's excess over the perfect crystal, on the same k-points in the plane. The work of separation is the energy to part one boundary into two faces in the same repeat, so it has no plastic work and no larger reconstruction. The faces are as the cut leaves them, and may keep part of the boundary. r²SCAN relaxed the faces on a coarser mesh, and their energy is on the bicrystal's. The values in PBEsol and RPBE are single points on r²SCAN's structures, scaled evenly to each method's own bulk volume. The bicrystal's mesh has 60 k-points, a Gaussian smearing of 0.15 eV is extrapolated to none, and the smooth cutoff's middle is 450 eV in r²SCAN, 450 eV in PBEsol and 450 eV in RPBE. The search for lower electronic states was on for these energies.", "search": "Potentials only proposed the structures. 1,989 trials, many with annealing, varied the grains' slide and the boundary's number of atoms, in repeats of up to 2 coincidence cells, at the crystal's own composition. Most ran on the learned potential NEP89, and the learned potential PET-MAD ranked the best. The first two searches, which were independent, did not end on the same energy. r²SCAN relaxed 5 candidates, and this is the lowest that ended soundly, or the simplest within 0.003 J/m² plus 0.7% of it. The cut is the weakest that the potential found among 131 flat and wavy ones, with the two weakest compared in r²SCAN.", "lab_check": "Our energies of conducting compounds' boundaries have no lab check, as we found no usable measurement.", "our_tests": "These are of samples from all our crystals. Of 62 boundaries searched again, about three times as long and from other seeds, 4 fell by 3 to 5% in energy and no other by over 1%. In 30, grains 1.7 times as thick changed the energy by 1.3% on average (at most 6.5%), and the excess volume by 0.03 Å (10% of its mean). Relaxing 13 again, with no symmetry and the program's own tolerances and test for saddles, left 12 within 0.5%, while one grain of the other transformed. On six, VASP's r²SCAN was within 3% of our DFT code's in the work of separation, and in the energy within 4%, or 0.003 J/m² for a twin of 0.02.", "doubts": ["Its work of separation is an upper bound, as a larger repeat or a further search may find a weaker cut.", "Some of these results are doubtful; see the notes after them."], "geometry": {"relation": "The upper grain is the lower one turned by 180° about the boundary's normal.", "disorientation_deg": 56, "lower_grain's_directions": {"x": "[1-100]", "y": "[22-4-3]"}, "r²SCAN_lattice_constants_A": [3.025, 3.025, 3.222], "in_series": ["symmetric tilt about [1-100], at 56° (the tilt angle, which is 0° on (0001))", "twins by 180° about the boundary's normal"]}, "boundary_energy_J_m2": {"r²SCAN": 3.534, "PBEsol": 3.659, "RPBE": 3.262}, "r²SCAN_plain_faces": {"about": "r²SCAN relaxed the perfect crystal's slab, 14 Å thick or more and in its smallest repeat, at the flat cut on this plane that the potential found weakest. Where the grains' planes differ, it's the mean of their two slabs. The work to those faces is the work of that cleaving less the boundary's energy.", "work_of_cleaving_the_perfect_crystal_J_m2": 8.03, "work_of_separation_to_those_faces_J_m2": 4.49}, "r²SCAN_form": {"about": "A bond joins unlike atoms within 2.97 Å, so any between like atoms go uncounted. An atom is disturbed if its nearest shells, of twelve or more atoms, lie, as a root mean square, over a tenth of the shortest bond from their places in either grain. A hole's radius is the distance from its middle to the nearest nucleus. Counts are for one boundary.", "excess_volume_A3_per_A2": 0.43, "repeat_in_coincidence_cells": 2, "repeat's_area_A2": 71.8, "the_boundary's_plane_is": "no mirror or glide plane", "disturbed_atoms_per_nm2": 54.3, "net_bonds_missing_per_nm2": 33.4, "bonds_cut_in_separation_per_nm2": 41.8, "shortest_distances_A": {"bicrystal": {"B–B": 1.7, "B–Ti": 2.21, "Ti–Ti": 2.61}, "bulk": {"B–B": 1.75, "B–Ti": 2.38, "Ti–Ti": 3.02}}, "roomiest_hole's_radius_A": {"bicrystal": 1.98, "bulk": 1.63}}, "r²SCAN_sites": {"about": "The 12 most disturbed of the boundary's unlike sites, and then the bulk's.", "columns": ["element", "height_over_the_boundary_A", "in_each_repeat", "bonds", "shortest_bond_A", "mean_bond_A", "voronoi_volume_A3", "bader_charge_e"], "rows": [["B", -0.38, 2, 5, 2.4, 2.43, 9.1, -0.75], ["Ti", -0.38, 2, 11, 2.27, 2.38, 11.5, 1.42], ["Ti", 0.31, 1, 10, 2.21, 2.47, 12.0, 1.26], ["B", -0.4, 2, 6, 2.32, 2.45, 8.6, -0.81], ["B", 0.53, 2, 5, 2.21, 2.31, 7.7, -0.93], ["B", 0.51, 2, 4, 2.27, 2.33, 6.9, -0.56], ["Ti", -1.09, 1, 8, 2.32, 2.38, 13.6, 1.45], ["Ti", 0.21, 1, 10, 2.42, 2.55, 13.9, 1.51], ["B", -1.23, 2, 4, 2.28, 2.31, 7.2, -0.59], ["B", 1.71, 2, 6, 2.33, 2.43, 10.1, -1.01], ["Ti", 1.83, 1, 10, 2.25, 2.34, 10.7, 1.42], ["Ti", 1.1, 2, 10, 2.28, 2.37, 11.5, 1.46], ["Ti", "bulk", null, 12, 2.38, 2.38, 10.3, 1.54], ["B", "bulk", null, 6, 2.38, 2.38, 7.6, -0.77]]}, "r²SCAN_other_forms": [{"repeat_in_coincidence_cells": 1, "boundary_energy_J_m2": 3.808, "excess_volume_A3_per_A2": 0.38}, {"repeat_in_coincidence_cells": 1, "boundary_energy_J_m2": 3.934, "excess_volume_A3_per_A2": 0.36}], "r²SCAN_structure": {"about": "The relaxed bicrystal, in Cartesian Å. One boundary lies at z = 12.16, and the other at about 0.", "cell": [[10.478, 0.0, 0.0], [0.0, 6.854, 0.0], [0.0, 0.0, 24.318]], "atoms": ["Ti 1.31 0.19 0.21", "Ti 6.55 4.82 0.31", "B 3.01 3.63 0.50", "B 10.09 3.63 0.51", "B 4.76 3.53 0.53", "B 8.33 3.54 0.53", "Ti 9.16 1.48 1.10", "Ti 3.94 1.49 1.10", "B 0.45 4.98 1.15", "B 2.17 4.98 1.15", "B 4.87 6.29 1.71", "B 8.23 6.29 1.71", "B 10.02 6.30 1.74", "B 3.08 6.30 1.74", "Ti 1.31 2.88 1.80", "Ti 6.55 2.70 1.83", "B 2.18 0.77 2.46", "B 0.44 0.77 2.46", "Ti 9.13 4.21 2.48", "B 5.68 0.73 2.48", "Ti 3.96 4.21 2.48", "B 7.42 0.74 2.49", "B 10.04 2.10 3.19", "B 3.06 2.10 3.19", "Ti 1.31 5.55 3.21", "B 8.30 2.08 3.22", "B 4.80 2.08 3.22", "Ti 6.55 5.54 3.24", "Ti 3.94 0.01 3.90", "Ti 9.16 0.01 3.91", "B 7.42 3.43 3.91", "B 5.68 3.43 3.91", "B 0.43 3.44 3.92", "B 2.18 3.44 3.92", "Ti 1.31 1.34 4.61", "Ti 6.55 1.33 4.63", "B 8.29 4.77 4.63", "B 4.81 4.77 4.63", "B 10.04 4.77 4.63", "B 3.06 4.77 4.63", "B 0.44 6.11 5.34", "B 7.42 6.10 5.34", "Ti 3.93 2.68 5.34", "Ti 9.17 2.69 5.34", "B 5.68 6.10 5.34", "B 2.18 6.11 5.34", "B 10.04 0.59 6.05", "B 3.06 0.59 6.05", "B 4.80 0.58 6.05", "B 8.30 0.58 6.05", "Ti 6.55 4.00 6.05", "Ti 1.31 4.01 6.05", "B 5.67 1.92 6.76", "B 2.18 1.92 6.76", "B 0.44 1.92 6.76", "B 7.42 1.92 6.76", "Ti 3.93 5.35 6.76", "Ti 9.17 5.35 6.77", "B 3.06 3.26 7.47", "B 4.80 3.26 7.47", "Ti 1.31 6.69 7.47", "B 10.04 3.26 7.47", "Ti 6.55 6.69 7.47", "B 8.29 3.26 7.48", "Ti 9.17 1.16 8.17", "B 0.43 4.61 8.18", "B 7.43 4.61 8.18", "B 2.18 4.59 8.19", "B 5.68 4.59 8.19", "Ti 3.93 1.15 8.19", "Ti 1.30 2.50 8.90", "Ti 6.56 2.50 8.90", "B 10.04 5.94 8.91", "B 8.30 5.94 8.91", "B 3.05 5.93 8.91", "B 4.81 5.93 8.92", "Ti 9.17 3.86 9.59", "Ti 3.93 3.82 9.60", "B 2.16 0.39 9.64", "B 5.70 0.39 9.64", "B 0.41 0.40 9.65", "B 7.45 0.40 9.65", "Ti 1.30 5.20 10.29", "Ti 6.56 5.20 10.29", "B 4.80 1.70 10.30", "B 3.06 1.70 10.30", "B 10.02 1.74 10.30", "B 8.32 1.74 10.30", "B 7.45 3.12 10.93", "B 0.41 3.12 10.93", "B 2.23 3.08 10.94", "B 5.63 3.08 10.94", "Ti 3.93 6.45 11.07", "B 4.81 4.41 11.76", "B 3.05 4.41 11.76", "B 8.29 4.46 11.77", "B 10.05 4.46 11.77", "Ti 1.28 1.19 11.78", "Ti 6.58 1.19 11.78", "Ti 9.17 6.67 12.37", "Ti 3.93 2.03 12.47", "B 7.47 3.22 12.66", "B 0.39 3.22 12.66", "B 5.71 3.32 12.69", "B 2.14 3.32 12.69", "Ti 1.32 5.37 13.26", "Ti 6.54 5.37 13.26", "B 10.02 1.87 13.31", "B 8.31 1.87 13.31", "B 5.61 0.57 13.86", "B 2.24 0.57 13.86", "B 7.40 0.55 13.90", "B 0.46 0.55 13.90", "Ti 9.17 3.97 13.96", "Ti 3.93 4.16 13.99", "B 8.30 6.08 14.62", "B 10.04 6.08 14.62", "Ti 1.34 2.64 14.64", "B 4.80 6.12 14.64", "B 3.06 6.12 14.64", "Ti 6.52 2.64 14.64", "B 7.42 4.75 15.35", "B 0.44 4.75 15.35", "Ti 9.17 1.31 15.37", "B 2.18 4.77 15.38", "B 5.68 4.77 15.38", "Ti 3.93 1.32 15.40", "Ti 6.54 6.85 16.06", "Ti 1.32 6.85 16.06", "B 3.06 3.43 16.06", "B 4.80 3.42 16.07", "B 10.04 3.41 16.08", "B 8.29 3.41 16.08", "Ti 9.17 5.51 16.77", "Ti 3.93 5.52 16.78", "B 0.44 2.08 16.79", "B 2.19 2.09 16.79", "B 5.67 2.09 16.79", "B 7.42 2.08 16.79", "B 10.04 0.74 17.49", "B 3.06 0.75 17.50", "Ti 6.55 4.17 17.49", "Ti 1.31 4.17 17.50", "B 4.80 0.75 17.50", "B 8.29 0.74 17.50", "B 0.44 6.27 18.20", "B 7.42 6.27 18.20", "Ti 3.93 2.85 18.21", "B 5.68 6.27 18.21", "B 2.18 6.27 18.21", "Ti 9.17 2.84 18.21", "B 4.81 4.93 18.92", "B 8.29 4.93 18.92", "B 10.04 4.93 18.92", "B 3.06 4.93 18.92", "Ti 6.55 1.50 18.92", "Ti 1.31 1.50 18.92", "B 7.42 3.60 19.63", "B 5.68 3.60 19.63", "Ti 9.17 0.17 19.63", "B 0.44 3.59 19.63", "Ti 3.93 0.17 19.63", "B 2.18 3.59 19.64", "Ti 1.31 5.69 20.33", "B 10.04 2.25 20.34", "B 3.05 2.25 20.34", "B 8.30 2.26 20.35", "B 4.80 2.26 20.35", "Ti 6.55 5.70 20.35", "Ti 9.18 4.36 21.06", "Ti 3.92 4.36 21.06", "B 2.18 0.92 21.07", "B 0.44 0.92 21.07", "B 7.43 0.93 21.07", "B 5.67 0.93 21.07", "Ti 1.31 2.99 21.75", "Ti 6.55 3.03 21.75", "B 4.78 6.46 21.80", "B 8.32 6.46 21.80", "B 10.07 6.45 21.81", "B 3.03 6.45 21.81", "Ti 9.18 1.66 22.45", "Ti 3.92 1.66 22.45", "B 5.68 5.15 22.45", "B 7.42 5.15 22.45", "B 0.46 5.12 22.46", "B 2.16 5.12 22.46", "B 10.07 3.74 23.08", "B 3.03 3.74 23.08", "B 4.85 3.78 23.10", "B 8.25 3.78 23.10", "Ti 6.55 0.41 23.23", "B 5.67 2.44 23.92", "B 7.43 2.44 23.92", "B 2.19 2.40 23.93", "B 0.43 2.40 23.93", "Ti 3.90 5.66 23.94", "Ti 9.20 5.66 23.94"]}, "notes_on_the_results": {"doubts": ["Few or none of the search's random starts led straight to this form, so a lower one may well exist.", "In r²SCAN, PBEsol and RPBE the cleaved cell is spin-polarised."]}, "run_times": ["search for the boundary's low forms, on the learned potential NEP89 (in LAMMPS) and the learned potential PET-MAD, 4 runs: 452 to 1,470 s each on 16 vCPUs (AMD EPYC, Intel Xeon).", "r²SCAN relaxation of the bulk, in our DFT code (3 atoms): 21 s on 16 vCPUs (AMD EPYC).", "r²SCAN relaxation of one form of the boundary, with single points of it and of the perfect crystal, in our DFT code (198 atoms): 539 s on 32 vCPUs (Intel Xeon).", "r²SCAN relaxation of one form of the boundary, with single points of it and of the perfect crystal, in our DFT code, 4 runs (102 to 114 atoms): 279 to 436 s each on 16 vCPUs (Intel Xeon).", "r²SCAN single points of the bicrystal and the perfect crystal, in our DFT code, 3 runs (102 to 198 atoms): 28 to 46 s each on one H100.", "search for the weakest cut, on the learned potential PET-MAD (198 atoms): 247 s on 16 vCPUs (AMD EPYC).", "r²SCAN relaxation and single point of the cleaved cell, in our DFT code, 3 runs (60 to 198 atoms): 18 to 130 s each on one H100.", "PBEsol relaxation of the bulk, in our DFT code (3 atoms): 17 s on 16 vCPUs (AMD EPYC).", "PBEsol single points of the bicrystal and the perfect crystal, in our DFT code (198 atoms): 28 s on one H100.", "PBEsol single point of the cleaved cell, in our DFT code (198 atoms): 28 s on one H100.", "RPBE relaxation of the bulk, in our DFT code (3 atoms): 17 s on 16 vCPUs (AMD EPYC).", "RPBE single points of the bicrystal and the perfect crystal, in our DFT code (198 atoms): 45 s on one H100.", "RPBE single point of the cleaved cell, in our DFT code (198 atoms): 30 s on one H100.", "search for the perfect crystal's weakest flat cut, on the learned potential PET-MAD (60 atoms): 35 s on 8 vCPUs (AMD EPYC)."]}